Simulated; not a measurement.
{"material": "P6₃mc GaN(11-20) on Pa-3 FeS₂(100)", "family": "junctions of semiconductors and insulators", "design": {"substrate": "FeS2", "film": "GaN", "fit": 1}, "method": "One abrupt interface between two stoichiometric slabs in vacuum, at 0 K, with the film strained to the substrate. Indices are on the axes of each space group's standard setting. Each crystal was relaxed beforehand in r²SCAN+rVV10 in VASP. The learned potential PET-MAD ranked its faces and endings, and with D3 chose the arrangement, and but for magnetic metals and some other magnets set the film's thinning and inner displacements and each slab's far face, which DFT holds as they are. r²SCAN+rVV10 in our DFT code (PAW, 480 eV, dipole correction) relaxed up to 6 Å on each side of the interface, and the same atoms of each slab alone, for up to three pairs of endings. The values are those of the pair with the highest work of separation less the cost of its two cuts, which is the potential's less what the bare slabs gain in DFT. Band edges are those of the unstrained bulk crystals in HSE06, plus any spin–orbit shift from r²SCAN in VASP, lined up by the atoms' potentials in each slab's middle, and followed to the interface along any field there.", "check_against_measurements": {"summary": "The valence offsets were compared with published measurements on 103 pairs, whatever face was measured, and the conduction offsets on 40, many of them derived from measured gaps. They were 0.91 and 0.93 eV off (root mean square). Half of the valence offsets were within 0.38 eV, but 19 missed by over 1 eV, and the worst by 3.9 eV. Sorted afterwards, those with a face that is said to be made neutral by a partly filled plane, or with a warning of a field, did no better than predicting no change, and those with a gap of over 6 eV were about 1.2 eV off. The work and the dipole are unchecked. About a fifth of the library was added after this comparison: most of its magnets, ordered alloys and semimetals, every crystal of over 24 atoms, and those with Pr, Nd or a noble gas.", "properties": {"valence offset": {"bar": "missed, with a mean error in a change of 0.92 eV, against a bar of 0.35 and 1.76 for predicting no change", "least_change_taken_as_resolved": "0.95 eV"}, "conduction offset": {"bar": "missed, with a mean error in a change of 0.70 eV, against a bar of 0.35 and 1.42 for predicting no change", "least_change_taken_as_resolved": "0.95 eV"}}}, "warnings": ["Nothing tests how far the two crystals would react in time, or whether this interface could be grown. Other faces, endings or oxygen contents can give very different values."], "substrate": {"formula": "FeS2", "space_group": "Pa-3", "lattice_lengths_A": [5.389, 5.389, 5.389], "face": "(100)", "cells_in_the_ending": 1, "outer_planes_before_relaxing": "S₂, Fe₂ at 0.6 Å, S₂ at 1.2 Å, S₂ at 2.7 Å", "on_the_relaxed_bare_face": "each element's outermost atom lies at a depth of 0.0 Å for S and 0.7 Å for Fe", "hse06_gap_eV": 2.24, "r2scan_rvv10_gap_without_spin_orbit_coupling_eV": 0.92, "spin_orbit_coupling_included": false, "bare_ionisation_energy_eV": 6.45, "bare_electron_affinity_eV": 4.21}, "film": {"formula": "GaN", "space_group": "P6_3mc", "lattice_lengths_A": [3.182, 3.182, 5.183], "face": "(11-20)", "cells_in_the_ending": 1, "outer_planes_before_relaxing": "Ga₂N₂, Ga₂N₂ at 1.6 Å", "on_the_relaxed_bare_face": "each element's outermost atom lies at a depth of 0.0 Å for N and 0.2 Å for Ga", "note": "The lattice lengths are the unstrained crystal's, and the bare levels the strained film's.", "hse06_gap_eV": 3.2, "r2scan_rvv10_gap_without_spin_orbit_coupling_eV": 2.32, "spin_orbit_coupling_included": true, "bare_ionisation_energy_eV": 6.65, "bare_electron_affinity_eV": 3.45}, "fit": "1 cell of GaN(11-20) on 1 of FeS₂(100), with [1-100] along [010], in 29.0 Å² and 102 atoms; the film is strained by +4.0% and −2.2% in the plane and +0.0% along its normal", "values": {"valence_offset_eV": -0.07, "conduction_offset_eV": 0.89, "work_of_separation_J_per_m2": 2.32, "shortest_distance_across_A": 2.2, "interface_dipole_eV": 0.14, "alignment": "between types I and II, as the two valence edges are nearly level"}, "standard_errors": {}, "definitions": {"valence_offset_eV": "The film's valence edge less the substrate's.", "conduction_offset_eV": "The film's conduction edge less the substrate's.", "work_of_separation_J_per_m2": "The energy to part the interface into two relaxed slabs, with the film still strained.", "shortest_distance_across_A": "The shortest distance between an atom of the substrate and one of the film.", "interface_dipole_eV": "How far joining raises the film's levels against the substrate's, from where a common vacuum level puts them."}, "search": ["the learned potential PET-MAD, with D3's dispersion, relaxed 30 placings, and has a work of separation of 2.21 J/m² for this one", "FeS₂ ends, before relaxing and in one cell of its face, in S₂, Fe₂ at 0.6 Å, S₂ at 1.2 Å, S₂ at 2.7 Å", "GaN ends, before relaxing and in one cell of its face, in Ga₂N₂, Ga₂N₂ at 1.6 Å"], "other_endings": [], "bonding": "shortest distance across 2.20 Å (N–Fe, the film's atom first); contacts within 1.17 times their covalent radii and 0.7 Å of both atoms' shortest: N–Fe 6.9 per nm² at 2.20 Å, Ga–S 6.9 per nm² at 2.34 Å", "structure": {"cell_A": [[5.389, 0.0, 0.0], [0.0, 5.389, 0.0], [0.0, 0.0, 56.0]], "symbols": "S S Fe Fe S S S S Fe Fe S S S S Fe Fe S S S S Fe Fe S S S S Fe Fe S S S S Fe Fe S S S S Fe Fe S S S S Fe Fe S S S S Fe Fe S S Ga Ga N N Ga Ga N N Ga Ga N N Ga Ga N N Ga Ga N N Ga Ga N N Ga Ga N N Ga Ga N N Ga Ga N N Ga Ga N N Ga Ga N N Ga Ga N N", "substrate_atoms": 54, "positions_from_the_learned_potential_A": [[3.34, 4.75, 7.15], [4.74, 2.06, 7.15], [5.34, 0.07, 7.87], [2.74, 2.76, 7.87], [2.06, 0.66, 8.29], [0.63, 3.36, 8.28], [3.32, 3.32, 9.82], [4.77, 0.63, 9.82], [5.38, 2.69, 10.43], [2.7, 5.38, 10.43], [2.07, 2.06, 11.05], [0.63, 4.76, 11.05], [3.31, 4.77, 12.49], [4.77, 2.08, 12.49], [0.0, 0.0, 13.11], [2.69, 2.69, 13.11], [2.08, 0.62, 13.73], [0.62, 3.31, 13.73], [3.31, 3.31, 15.18], [4.77, 0.62, 15.18], [0.0, 2.69, 15.8], [2.69, 0.0, 15.8], [2.08, 2.08, 16.42], [0.62, 4.77, 16.42], [3.31, 4.77, 17.88], [4.77, 2.08, 17.88], [0.0, 0.0, 18.5], [2.69, 2.69, 18.5], [2.08, 0.62, 19.12], [0.62, 3.31, 19.12], [3.31, 3.31, 20.57], [4.77, 0.62, 20.57], [0.0, 2.69, 21.19], [2.69, 0.0, 21.19], [2.08, 2.08, 21.81], [0.62, 4.77, 21.81], [3.31, 4.77, 23.27], [4.77, 2.08, 23.27], [0.0, 0.0, 23.89], [2.69, 2.69, 23.89], [2.08, 0.62, 24.51], [0.62, 3.31, 24.51], [3.31, 3.32, 25.95], [4.77, 0.62, 25.95], [5.38, 2.69, 26.56], [2.7, 5.39, 26.56], [2.08, 2.08, 27.2], [0.61, 4.78, 27.2], [3.33, 4.75, 28.64], [4.75, 2.05, 28.64], [0.02, 5.36, 29.29], [2.67, 2.67, 29.28], [2.05, 0.63, 29.79], [0.63, 3.33, 29.79], [2.05, 2.25, 48.64], [0.63, 4.95, 48.64], [2.25, 0.43, 48.85], [0.43, 3.13, 48.85], [4.92, 2.4, 47.32], [3.16, 5.09, 47.32], [4.95, 0.4, 47.28], [3.13, 3.1, 47.28], [2.24, 2.39, 45.66], [0.45, 5.08, 45.66], [2.26, 0.39, 45.69], [0.42, 3.09, 45.69], [4.94, 2.39, 44.1], [3.13, 5.09, 44.1], [4.95, 0.4, 44.1], [3.13, 3.09, 44.1], [2.24, 2.39, 42.51], [0.44, 5.09, 42.51], [2.25, 0.4, 42.51], [0.43, 3.09, 42.51], [4.94, 2.39, 40.92], [3.13, 5.09, 40.92], [4.95, 0.4, 40.92], [3.13, 3.09, 40.92], [2.24, 2.39, 39.33], [0.44, 5.09, 39.33], [2.25, 0.4, 39.33], [0.43, 3.09, 39.33], [4.94, 2.39, 37.74], [3.13, 5.09, 37.74], [4.95, 0.4, 37.74], [3.13, 3.09, 37.74], [2.24, 2.39, 36.15], [0.44, 5.09, 36.15], [2.25, 0.4, 36.16], [0.44, 3.1, 36.16], [4.94, 2.38, 34.6], [3.14, 5.08, 34.6], [4.95, 0.39, 34.54], [3.13, 3.09, 34.55], [2.24, 2.39, 32.94], [0.45, 5.08, 32.94], [2.25, 0.4, 33.02], [0.44, 3.09, 33.02], [4.87, 2.32, 31.56], [3.21, 5.01, 31.55], [4.94, 0.4, 31.33], [3.14, 3.1, 31.33]], "relaxed_positions_A": [[3.34, 4.75, 7.15], [4.74, 2.06, 7.15], [5.34, 0.07, 7.87], [2.74, 2.76, 7.87], [2.06, 0.66, 8.29], [0.63, 3.36, 8.28], [3.32, 3.32, 9.82], [4.77, 0.63, 9.82], [5.38, 2.69, 10.43], [2.7, 5.38, 10.43], [2.07, 2.06, 11.05], [0.63, 4.76, 11.05], [3.31, 4.77, 12.49], [4.77, 2.08, 12.49], [0.0, 0.0, 13.11], [2.69, 2.69, 13.11], [2.08, 0.62, 13.73], [0.62, 3.31, 13.73], [3.31, 3.31, 15.18], [4.77, 0.62, 15.18], [0.0, 2.69, 15.8], [2.69, 0.0, 15.8], [2.08, 2.08, 16.42], [0.62, 4.77, 16.42], [3.31, 4.77, 17.88], [4.77, 2.08, 17.88], [0.0, 0.0, 18.5], [2.69, 2.69, 18.5], [2.08, 0.62, 19.12], [0.62, 3.31, 19.12], [3.31, 3.31, 20.57], [4.77, 0.62, 20.57], [0.0, 2.69, 21.19], [2.69, 0.0, 21.19], [2.08, 2.08, 21.81], [0.62, 4.77, 21.81], [3.31, 4.77, 23.27], [4.77, 2.08, 23.27], [0.0, 0.0, 23.89], [2.69, 2.69, 23.89], [2.08, 0.62, 24.51], [0.62, 3.31, 24.51], [3.32, 3.31, 25.95], [4.77, 0.62, 25.95], [5.38, 2.68, 26.57], [2.7, 5.38, 26.57], [2.08, 2.07, 27.2], [0.61, 4.77, 27.2], [3.33, 4.74, 28.65], [4.75, 2.05, 28.65], [0.02, 5.35, 29.29], [2.68, 2.66, 29.29], [2.06, 0.62, 29.81], [0.64, 3.32, 29.81], [2.06, 2.27, 48.69], [0.64, 4.96, 48.69], [2.25, 0.45, 48.9], [0.44, 3.14, 48.91], [4.92, 2.41, 47.37], [3.16, 5.11, 47.37], [4.95, 0.42, 47.34], [3.13, 3.11, 47.34], [2.24, 2.4, 45.72], [0.45, 5.1, 45.72], [2.26, 0.41, 45.74], [0.43, 3.1, 45.74], [4.94, 2.41, 44.15], [3.14, 5.1, 44.15], [4.95, 0.41, 44.15], [3.13, 3.11, 44.15], [2.25, 2.41, 42.56], [0.44, 5.1, 42.56], [2.25, 0.41, 42.56], [0.44, 3.11, 42.56], [4.94, 2.41, 40.97], [3.14, 5.1, 40.97], [4.95, 0.41, 40.97], [3.13, 3.11, 40.97], [2.25, 2.41, 39.38], [0.44, 5.1, 39.38], [2.25, 0.41, 39.38], [0.44, 3.11, 39.38], [4.94, 2.41, 37.79], [3.14, 5.1, 37.79], [4.95, 0.41, 37.79], [3.13, 3.11, 37.79], [2.25, 2.41, 36.2], [0.44, 5.1, 36.2], [2.25, 0.42, 36.21], [0.44, 3.11, 36.21], [4.94, 2.41, 34.65], [3.14, 5.1, 34.65], [4.95, 0.41, 34.6], [3.13, 3.11, 34.6], [2.24, 2.41, 32.98], [0.45, 5.11, 32.98], [2.25, 0.42, 33.07], [0.44, 3.12, 33.07], [4.87, 2.34, 31.6], [3.21, 5.04, 31.6], [4.94, 0.43, 31.39], [3.14, 3.13, 31.39]], "largest_force_eV_per_A": 0.034}, "run_times": ["structure search with the learned potential PET-MAD and D3 (102 atoms): 125 s on 16 vCPUs (Intel Xeon).", "r²SCAN+rVV10 potentials and edges of a bulk crystal in our DFT code, 2 runs (4 to 12 atoms): 6 to 13 s each on 16 vCPUs (AMD EPYC, Intel Xeon).", "HSE06 band edges of a bulk crystal in our DFT code, 2 runs (4 to 12 atoms): 9 s each on 16 vCPUs (AMD EPYC, Intel Xeon).", "r²SCAN+rVV10 relaxation of a slab in our DFT code, 3 runs (48 to 102 atoms): 71 to 295 s each on 16 vCPUs (Intel Xeon).", "r²SCAN+rVV10 single point of a slab in our DFT code, 3 runs (48 to 102 atoms): 25 to 100 s each on 16 vCPUs (Intel Xeon)."]}